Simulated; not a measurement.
{"reaction": "ScBr3 + CH3SH → Sc(CH3S)Br2 + HBr", "what": "Protolysis in the gas: the CH3S of CH3SH takes the place of Br on Sc, and that leaves with its H.", "about": "One reaction of two uncharged molecules in the gas. The first is a precursor for atomic layer or chemical vapour deposition, a fragment of one or the product of its earlier exchanges, and the other a co-reactant, etchant, by-product or radical that it may meet. Such reactions run where doses overlap, and are only analogues of those on a surface. The reaction was listed by rule, so the same pair may react faster in another way, and its molecules may never have been made. Each is taken as a monomer, though some, such as BH3 and many of Al's, dimerise. Formulas show which atoms are joined, and no multiple bonds.", "method": {"program": "PySCF 2.15.1, in Gaussian basis sets with density fitting. Elements beyond Kr have scalar-relativistic core potentials, and lighter ones no relativity.", "search": "The learned potential OrbMol-v2 searched each molecule's shapes, conformers and spins. It sought the path from random guesses with the bonds half made, and by drawing the free molecules together, and followed each saddle down on both sides. Isomers of one complex are taken to interconvert freely.", "structures": "The lowest few forms of each molecule and the lowest path's saddles were relaxed in ωB97X-D3(BJ), in def2-TZVP with def2-SVP on C and H. So were that path's intermediates, and the reactants' complex and the deepest one where the potential binds them by over 34 kJ/mol, in one whole spin. That functional also gave the harmonic vibrations (by finite differences), the dipoles, the Mayer bond orders and the Hirshfeld charges, whose free atoms are spherical, spin-restricted Hartree–Fock ones.", "energies": "Single points on those structures in def2-TZVPD, with no counterpoise correction. ωB97M-V is the main method, and each molecule has the spin that is lowest in it. Open shells are unrestricted, and so is a singlet saddle, pair's complex or molecule with a partly filled d shell, where ωB97X-D3(BJ) finds that lower. Those states were tested for stability only in that functional, from which the others start. The d⁰ molecules of Cr, Ru and Os were tested too, unless a doubt says otherwise, but are taken as open shells only where all four functionals prefer that by 8 kJ/mol or more, since exact exchange favours it. Other singlet molecules are restricted and untested. r²SCAN has no exact exchange, and usually puts barriers too low. Spin–orbit coupling is left out, but for the levels of free O, OH and halogen atoms, which are from separate first-order PBE0 runs in our DFT code.", "CCSD(T)": "On restricted Hartree–Fock orbitals with a frozen core, in def2-TZVPP, plus MP2's change on going to def2-QZVPP. It isn't extrapolated to a complete basis. Transition metals' outer s and p shells, and the d shells of Ga to Br and In to I, are correlated in these valence bases with no counterpoise correction, which overbinds their saddles and complexes (by up to 26 kJ/mol, or 39%, in a few tests in MP2).", "thermal_terms": "Ideal gases at 1 bar, of rigid rotors with unscaled harmonic vibrations, each in one conformer. The entropy of modes under about 100 cm⁻¹ is damped by Grimme's formula. All the methods share these terms.", "rates": "Transition-state theory from the free reactants over each saddle, with Eckart's tunnelling. That is in series with their meeting, as hard spheres 5 Å across, and with the products' parting, by detailed balance with such a meeting (or for a single product, with its falling apart at kT/h). They're forward rates, in the limit of high pressure, with any complex in a steady state. An error of 10 kJ/mol changes one eightfold at 300 °C. The shared entropies' error can be tenfold too, and isn't in the spread."}, "known_errors": ["Against measurements on small molecules, ωB97M-V missed three of our five marks. Its reaction enthalpies are off by 7 kJ/mol on average (8%) in 27 cases with no transition metal, which passed, and by 20 (24%) in 14 with one, which missed. Its 16 rates of abstraction are off threefold on average, which passed. Its 12 other rates are off twentyfold, and their changes between like cases by 106%, which missed. The worst are its only two of transition metals: Ti(NMe2)4 with NH3 is ten million times too slow, for no known reason, and Fe(CO)4 with H2, which changes spin, 20,000 times too fast. Its 20 activation energies are off by 7 kJ/mol (42%), which missed. In that order CCSD(T), which lacks that Ti case, is off by 6%, 16%, elevenfold, eightfold and 21%. Four more cases have no calculated rate. Nearly all the rates are of silanes and germanes, and none is of Mo, W, Ru, Rh or Ir, nor of an exchange between centres, a silylation, an addition to an oxo or a transfer of O.", "In 47 random cases with a rate, most of them small, a separate search from other random starts gave one over ten times higher in 1 (2%), by 300,000 times, and over ten times lower in 2.", "DFT refines only the potential's lowest saddle for a stage, unless that fails. "], "molecules": {"ScBr3": {"spin": "singlet", "reacting_bonds": ["Sc–Br 2.41 Å, order 1.12"], "charges_e": ["Sc +0.59"], "dipole_D": 0.01, "symmetry_number": 6}, "CH3SH": {"spin": "singlet", "reacting_bonds": ["H–S 1.34 Å, order 0.98"], "dipole_D": 1.59, "symmetry_number": 1}, "Sc(CH3S)Br2": {"spin": "singlet", "reacting_bonds": ["Sc–S 2.33 Å, order 1.13"], "charges_e": ["Sc +0.52"], "dipole_D": 1.83, "symmetry_number": 1}, "HBr": {"spin": "singlet", "reacting_bonds": ["H–Br 1.42 Å, order 0.99"], "dipole_D": 0.95, "symmetry_number": 1}}, "reaction_enthalpy_at_298_K_kJ_mol": {"ωB97M-V": 73.7, "PW6B95-D3(BJ)": 72.5, "PBE0-D3(BJ)": 71.5, "r²SCAN-D4": 71.2, "CCSD(T)": 70.3, "range": "3.4 kJ/mol, 5% of their mean size", "signs": "agree"}, "of_which_zero_point_kJ_mol": -5.8, "reaction_entropy_at_298_K_J_mol_K": -6.9, "ωB97M-V_reaction_free_energy_at_1_bar_kJ_mol": {"100 °C": 76.5, "200 °C": 77.5, "300 °C": 78.4, "400 °C": 79.2}, "paths": [{"whole_spin": "singlet", "tries": 64, "path": "The lowest found. A lower one may exist.", "stages": [{"no_barrier": "On the potential the free products can fall together into the reactants' complex with no barrier. ωB97X-D3(BJ) single points at 23 places on that approach, from +3 to -216 kJ/mol over those molecules in their lowest spins, show none over 4 kJ/mol, though one between two of them wouldn't show, and that functional and basis tend to bind more than ωB97M-V does."}], "lowest_complexes_found": [{"what": "the reactants' complex", "enthalpy_over_the_free_reactants_at_298_K_kJ_mol": {"ωB97M-V": -112.3, "PW6B95-D3(BJ)": -112.2, "PBE0-D3(BJ)": -116.8, "r²SCAN-D4": -114.2, "range": "4.6 kJ/mol, 4% of their mean size", "signs": "agree"}, "entropy_at_298_K_J_mol_K": -148.4, "parting": ["Sc–Br 2.44 Å, order 1.02", "H–S 1.35 Å, order 0.94"], "forming": ["Sc–S 2.60 Å, order 0.53", "H–Br 3.57 Å, order 0.00"], "charge_on_the_first_reactants_atoms_e": -0.33}]}], "rates": {"no_saddle": "The methods enter only by the reaction's free energy, so their agreement says nothing of the rate's error.", "°C": [100, 200, 300, 400], "log10_rate_constant_cm3_per_molecule_and_s": {"ωB97M-V": [-20.3, -18.1, -16.6, -15.6], "PW6B95-D3(BJ)": [-20.1, -17.9, -16.5, -15.5], "PBE0-D3(BJ)": [-20.0, -17.8, -16.4, -15.4], "r²SCAN-D4": [-19.9, -17.8, -16.4, -15.4], "CCSD(T)": [-19.8, -17.7, -16.3, -15.3], "range": [0.5, 0.4, 0.3, 0.3]}, "ωB97M-V_log10_chance_per_collision": [-10.8, -8.6, -7.2, -6.2], "ωB97M-V_limited_at_300_°C_by": "the products' parting, so this is only a ceiling, and the need to line up can make the real rate far lower"}, "run_times": ["search over shapes, conformers and spins, with the learned potential OrbMol-v2, 4 runs (2 to 8 atoms): 14 to 18 s each on 4 vCPUs (AMD EPYC, Intel Xeon).", "ωB97X-D3(BJ) relaxations and vibrations, and single points in four functionals, in PySCF, 2 runs (4 to 8 atoms): 132 to 680 s each on 8 vCPUs (AMD EPYC, Intel Xeon).", "ωB97X-D3(BJ) relaxations and vibrations, and single points in four functionals, in PySCF, 2 runs (2 to 6 atoms): 10 to 39 s each on 4 vCPUs (AMD EPYC).", "search for a reaction's path, with the learned potential OrbMol-v2 (10 atoms): 131 s on 16 vCPUs (Intel Xeon).", "ωB97X-D3(BJ) single points along a path, in PySCF (10 atoms): 485 s on 8 vCPUs (AMD EPYC).", "ωB97X-D3(BJ) relaxation of a complex, its vibrations, and single points in four functionals, in PySCF (10 atoms): 738 s on 8 vCPUs (AMD EPYC).", "CCSD(T) in a triple-zeta basis, and MP2 in that and a quadruple-zeta one, in PySCF (4 atoms): 346 s on 8 vCPUs (AMD EPYC).", "CCSD(T) in a triple-zeta basis, and MP2 in that and a quadruple-zeta one, in PySCF, 2 runs (2 to 6 atoms): 6 to 28 s each on 4 vCPUs (AMD EPYC).", "CCSD(T) in a triple-zeta basis, and MP2 in that and a quadruple-zeta one, in PySCF (8 atoms): 1,128 s on 16 vCPUs (AMD EPYC)."]}